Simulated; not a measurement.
{"formula": "Ba2SiP2", "space_group": "P2_1/c", "property": "Seebeck coefficient against doping and temperature", "of": {"carriers": "electrons"}, "method": {"name": "Boltzmann equation at a constant relaxation time, on HSE06's bands with spin–orbit coupling, as our own script fitted them to its levels and r²SCAN's", "program": "The DFT code and BoltzTraP2 26.3.1", "known_error": "In our tests on 16 doped crystals with gaps under 1 eV in r²SCAN, it missed 66 measured coefficients by 20 μV/K in the median, and nine in ten by under 70. Our checks add no k-points between the lines that a note describes, so a value can occasionally be off by several times what they show, above all where many bands cross near an edge, as in a supercell."}, "notes": ["Each mass is that of one parabolic band with as many electrons and the same conductivity or Seebeck coefficient. Those are of the electrons alone, and count the undoped crystal's own among them.", "The values without an axis are for grains of all orientations side by side. In so low a symmetry the axes are the conductivity's principal ones, which are found anew at each doping and temperature.", "While one sign of carrier conducts, the coefficient depends on how the relaxation time changes with energy, and not on its length. The second set of values has scattering in proportion to the density of states, which in doped crystals missed measurements by more, nearly always falling short, and sometimes had the wrong sign.", "The highest power factor is sought among the dopings of 10¹⁷ to 10²¹ per cm³ that give the coefficient the carriers' own sign, and leave the Fermi level within 0.5 eV of the gap.", "Doping only moves the Fermi level in the static crystal's bands, which is crude at 10²¹ per cm³. Phonon drag and polarons are left out, and whether the crystal can be so doped or so heated isn't calculated."], "caution": "Some of these results are doubtful; see the notes after them.", "values": {"net_doping_per_cm3": [1e+18, 1e+19, 1e+20, 1e+21], "seebeck_coefficient_microvolt_per_K": {"300 K": [-456, -262, -104, -30], "600 K": [-555, -359, -177, -56], "900 K": [-454, -414, -227, -79]}, "seebeck_coefficient_with_scattering_by_density_of_states_microvolt_per_K": {"300 K": [-403, -211, -60, -16], "600 K": [-491, -296, -116, -21], "900 K": [-410, -346, -161, -31]}, "seebeck_coefficient_by_axis_microvolt_per_K": {"best conducting": {"300 K": [-458, -265, -108, -34], "600 K": [-559, -362, -180, -59], "900 K": [-474, -417, -230, -81]}, "second": {"300 K": [-456, -262, -103, -31], "600 K": [-558, -362, -181, -58], "900 K": [-524, -421, -234, -80]}, "third": {"300 K": [-451, -257, -95, -16], "600 K": [-541, -346, -161, -41], "900 K": [-301, -393, -209, -72]}}, "conductivity_over_relaxation_time_1e18_per_ohm_m_s": {"300 K": [0.061, 0.61, 5.7, 37], "600 K": [0.056, 0.55, 5.2, 36], "900 K": [0.073, 0.5, 4.7, 35]}, "conductivity_over_relaxation_time_by_axis_1e18_per_ohm_m_s": {"best conducting": {"300 K": [0.09, 0.9, 8.6, 57], "600 K": [0.084, 0.84, 8.1, 57], "900 K": [0.11, 0.76, 7.3, 55]}, "second": {"300 K": [0.056, 0.55, 5.1, 39], "600 K": [0.051, 0.5, 4.8, 37], "900 K": [0.065, 0.46, 4.4, 35]}, "third": {"300 K": [0.038, 0.37, 3.3, 14], "600 K": [0.032, 0.32, 2.9, 14], "900 K": [0.045, 0.27, 2.4, 14]}}, "undoped_seebeck_coefficient_microvolt_per_K": {"600 K": -255, "900 K": -230}, "undoped_seebeck_coefficient_with_scattering_by_density_of_states_microvolt_per_K": {"600 K": -239, "900 K": -235}, "undoped_seebeck_coefficient_by_axis_microvolt_per_K": {"best conducting": {"600 K": -361, "900 K": -273}, "second": {"600 K": 108, "900 K": -407}, "third": {"600 K": -458, "900 K": 35}}, "undoped_conductivity_over_relaxation_time_1e18_per_ohm_m_s": {"600 K": 0.0019, "900 K": 0.048}, "undoped_conductivity_over_relaxation_time_by_axis_1e18_per_ohm_m_s": {"best conducting": {"600 K": 0.0026, "900 K": 0.07}, "second": {"600 K": 0.0016, "900 K": 0.038}, "third": {"600 K": 0.0015, "900 K": 0.036}}, "undoped_carriers_of_each_sign_per_cm3": {"600 K": 2.2e+16, "900 K": 6.6e+17}, "fermi_level_above_the_conduction_band_bottom_eV": {"300 K": [-0.07, -0.01, 0.09, 0.35], "600 K": [-0.2, -0.08, 0.06, 0.34], "900 K": [-0.34, -0.18, 0.02, 0.33]}, "conductivity_mass_in_electron_masses": {"300 K": [0.46, 0.46, 0.5, 0.77], "600 K": [0.51, 0.51, 0.54, 0.78], "900 K": [0.57, 0.57, 0.6, 0.82]}, "seebeck_mass_in_electron_masses": {"300 K": [0.75, 0.75, 0.81, 1.0], "600 K": [0.81, 0.81, 0.84, 0.95], "900 K": [0.85, 0.85, 0.87, 0.92]}, "highest_power_factor_over_relaxation_time_1e10_W_per_m_K2_s": {"300 K": 6.1, "600 K": 17, "900 K": 29}, "doping_at_that_power_factor_per_cm3": {"300 K": 8e+19, "600 K": 2e+20, "900 K": 3e+20}, "seebeck_coefficient_at_that_power_factor_microvolt_per_K": {"300 K": -114, "600 K": -139, "900 K": -150}, "gap_of_these_bands_eV": 0.8}, "structure": {"cell": {"a": 8.529, "b": 9.501, "c": 7.42, "beta": 106.34}, "sites": [["Ba", "4e", 0.0087, 0.1464, 0.265], ["Ba", "4e", 0.4846, 0.6637, 0.1008], ["Si", "4e", 0.3619, 0.0127, 0.9641], ["P", "4e", 0.2418, 0.5917, 0.6557], ["P", "4e", 0.2467, 0.0941, 0.6794]], "relaxed_in": "r²SCAN+rVV10", "starting_structure": "a guess, made by putting other elements into another crystal's structure, and relaxing or resizing it with learned potentials"}, "ground_state": {"method": "r²SCAN+rVV10", "program": "dft", "energy_above_hull_meV_per_atom": 0, "magnetic_order": "none"}, "notes_on_the_results": {"notes": ["The bands are r²SCAN's, corrected by a fit to HSE06's own levels at 36 k-points. Near the edges the fit misses a point that is left out of it by about 1 meV, on average.", "The bands have a gap of 0.80 eV, against a gap of 0.55 eV in r²SCAN with spin–orbit coupling. HSE06 was made self-consistent on a thin k-mesh, which can widen a narrow gap by about 0.05 eV.", "Within 0.3 eV of their bottom, the conduction bands have minima at a point near k = (0.19, 0, −0.37) (2 valleys). Here k is in the reciprocal axes of the conventional cell. Valleys with a barrier of under 15 meV between them count as one. Where two bands cross, the interpolation can make the crossing look like a valley.", "The sums count the calculated bands' states within 1.2 eV of the band edges, with BoltzTraP2's limit on the Fermi function's argument (fd._FD_XMAX) set to 60. For the second set, our script finds the mean squared velocity at each energy in bins of 0.005 meV, on up to eight randomly shifted k-meshes.", "BoltzTraP2 interpolated the bands from 782 k-points that symmetry leaves distinct, and misses further points near the edges by about 3 meV. The crystal's lattice planes lie up to 9.5 Å apart, so each k-point near a band edge was put on a line of 12 across the zone, at right angles to those planes. As a check, the sums were repeated with lines of half as many, and with a Fourier series that is smoother from one line to the next, each time with other random shifts. That changes the given tables of Seebeck coefficients and conductivities by 4% or less, with a coefficient's size taken as at least 86 μV/K and at most 500.", "The undoped crystal's own electrons and holes change the coefficient by 10 μV/K or more up to 10¹⁸ per cm³ at 900 K, and the second set's often at heavier doping and lower temperature too. Those values hang on the gap, and on giving electrons and holes the same relaxation time.", "The undoped values hang on the gap, and the coefficient above all on the assumption that electrons and holes have the same relaxation time. At 600 K they hold only for a perfect crystal, since a real one's defects can outnumber so few carriers. At 300 K so few carriers cross the gap that they aren't given.", "The remaining notes are on the crystal's structure and ground state.", "At its size, the gap in r²SCAN+rVV10 is typically 20 to 40% too narrow, by our tests, and can be under half the real one."]}, "run_times": {"this_property": ["r²SCAN single point (20 atoms, 20 k-points): 15 s on 4 vCPUs (AMD EPYC).", "r²SCAN single point (20 atoms, 72 k-points): 8 s on 16 vCPUs (AMD EPYC).", "r²SCAN single point with band energies, 3 runs (20 atoms, 40 k-points): from 8 s (bands at 11 k-points) to 27 s (bands at 109 k-points) on 16 vCPUs (AMD EPYC), summing to 47 s.", "r²SCAN+SOC single point with band energies, 7 runs (20 atoms, 36 k-points): from 12 s (bands at 5 k-points) to 92 s (bands at 96 k-points) on 16 vCPUs, summing to 6.2 min.", "Gaussian-process model of a hybrid's correction to the bands, 3 runs: 1 to 2 s each on 4 vCPUs (AMD EPYC), summing to 5 s.", "HSE06+SOC single point with band energies, 2 runs (20 atoms, 8 k-points, light settings): 73 s (bands at 12 k-points) and 4.0 min (bands at 18 k-points) on 32 vCPUs.", "r²SCAN+SOC single point with band energies, 5 runs (20 atoms, 36 k-points): from 1.8 min (bands at 92 k-points) to 4.7 min (bands at 93 k-points) on 16 vCPUs (Intel Xeon), summing to 15 min.", "BoltzTraP2, band interpolation and Boltzmann transport, 3 runs (20 atoms, 9 bands): from 7 s (640 irreducible k-points) to 15 s (782 irreducible k-points) on 4 vCPUs, summing to 30 s.", "BoltzTraP2, band interpolation and search for valleys (20 atoms, 9 bands, 326 irreducible k-points): 5 s on 4 vCPUs (AMD EPYC).", "Together these used 8.8 vCPU-hours."]}}